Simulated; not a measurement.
{"material": "Pm-3m LaCd(110) on P4mm PbTiO₃(100)", "family": "metals on semiconductors and insulators", "design": {"substrate": "PbTiO3", "film": "LaCd", "fit": 1}, "method": "One abrupt interface between two stoichiometric slabs in vacuum, at 0 K, with the film strained to the substrate. Each crystal was relaxed beforehand in r²SCAN+rVV10 in VASP. The learned potential PET-MAD ranked its faces and endings, and with D3 chose the arrangement, and but for a ferromagnet set the film's thinning and inner displacements and each slab's far face, which DFT holds as they are. r²SCAN+rVV10 in our DFT code (PAW, 480 eV, dipole correction) relaxed up to 6 Å on each side of the interface, and the same atoms of each slab alone, for up to three pairs of endings. The values are those of the pair with the highest work of separation less what its two cuts cost in the potential. Band edges are those of the unstrained bulk crystals in HSE06, plus any spin–orbit shift from r²SCAN in VASP, lined up by the atoms' potentials in each slab's middle, and followed to the interface along any field there.", "check_against_measurements": {"summary": "The barriers were compared with published measurements on 249 pairs, whatever face was measured and with a pair's two barriers related by its measured gap, and were 0.45 eV off for electrons and 0.53 for holes (root mean square), with the largest misses on wide gaps. Their differences between two substrates under one metal beat predicting none, though for electrons only narrowly without the gaps of over 5 eV, but those between two metals on one substrate didn't: they were 0.44 eV off against 0.38, though 70% of those measured at 0.2 eV or more had the right sign. The works were compared with those of 62 pairs, mostly from liquid drops on ceramics or glass and then raised by 28% (the median by which the solid metals' calculated surface energies exceed their liquids' measured surface tensions), and were 0.76 J/m² too high on average, most of all on nitrides, SiC and diamond, and their differences were worse than predicting none (1.04 against 0.54 J/m²). The dipole is unchecked. Where two metals' barriers were calculated to differ by 0.65 eV or more, the measured difference was typically a third of that, so a ranking of metals is the calculation's, and may not hold in real contacts. The 25 electron barriers that were calculated at 0.6 eV or less, with 1.5 eV or more for holes, were 0.5 eV too low on average. About a fifth of the library was added after this comparison: most of its magnets, ordered alloys and semimetals, every crystal of over 24 atoms, and those with Pr, Nd or a noble gas. Eleven electron barriers with those metals, seven of them Cr's, were then 0.77 eV off, or 0.43 without Cr on BN, which was 2.2 eV too low. Three more were stopped unfinished.", "properties": {"electron barrier": {"bar": "missed, with an error in a change of substrate of 0.63 eV, against a bar of 0.40 and 1.31 for predicting no change", "least_change_taken_as_resolved": "0.65 eV"}, "hole barrier": {"bar": "missed, with an error in a change of substrate of 0.80 eV, against a bar of 0.40 and 1.71 for predicting no change", "least_change_taken_as_resolved": "0.8 eV"}}, "failed": {"a barrier's change between two metals on one substrate": "an error of 0.44 eV, against a bar of 0.40 and 0.38 for predicting no change", "work of separation": "an error in a change of 1.04 J/m², against a bar of 0.45 and 0.54 for predicting no change"}}, "known_limit": "Against measurements of liquid metals on crystals with a gap, this method's works of separation did worse than predicting no change. They are those of ideal, clean faces, and can be many times the measured ones, above all on diamond, SiC and nitrides. Where a line on other endings gives only their values, their warnings weren't printed. Such an ending may have a field, charge in its bands, next to no gap or rearranged atoms, as about half of those in a test of junctions did.", "warnings": ["Nothing tests whether the two crystals would react, or whether this interface could be grown. Other faces, endings or oxygen contents can give very different values."], "caution": "Some of these results are doubtful; see the notes after them.", "substrate": {"formula": "PbTiO3", "space_group": "P4mm", "lattice_lengths_A": [3.895, 3.895, 4.133], "face": "(100)", "cells_in_the_ending": 1, "outer_planes_before_relaxing": "TiO₂, PbO at 1.9 Å", "hse06_gap_eV": 2.86, "spin_orbit_coupling_included": true, "bare_ionisation_energy_eV": 6.22, "bare_electron_affinity_eV": 3.36}, "film": {"formula": "LaCd", "space_group": "Pm-3m", "lattice_lengths_A": [3.905, 3.905, 3.905], "face": "(110)", "cells_in_the_ending": 1, "outer_planes_before_relaxing": "LaCd, LaCd at 2.8 Å", "bare_work_function_eV": 3.33}, "fit": "3 cells of LaCd(110) on 4 of PbTiO₃(100), with [001] along [010], in 64.4 Å² and 130 atoms; the film is strained by −0.2% and −0.2% in the plane and +0.3% along its normal", "values": {"electron_barrier_eV": 0.19, "hole_barrier_eV": 2.67, "work_of_separation_J_per_m2": 2.38, "shortest_distance_across_A": 2.4, "interface_dipole_eV": -0.22}, "standard_errors": {"electron_barrier_eV": 0.2, "hole_barrier_eV": 0.2}, "definitions": {"electron_barrier_eV": "The substrate's conduction edge less the Fermi level.", "hole_barrier_eV": "The Fermi level less the substrate's valence edge.", "work_of_separation_J_per_m2": "The energy to part the interface into two relaxed slabs, with the film still strained.", "shortest_distance_across_A": "The shortest distance between an atom of the substrate and one of the film.", "interface_dipole_eV": "How far joining raises the film's levels against the substrate's, from where a common vacuum level puts them.", "standard_errors": "Rough allowances for tied endings, a field in a slab or charge in r²SCAN's bands. They aren't statistical, and leave out the method's own error."}, "search": ["the learned potential PET-MAD, with D3's dispersion, relaxed 32 placings of 2 pairs of endings, and has a work of separation of 2.46 J/m² for this one", "PbTiO₃ ends, before relaxing and in one cell of its face, in TiO₂, PbO at 1.9 Å", "LaCd ends, before relaxing and in one cell of its face, in LaCd, LaCd at 2.8 Å"], "other_endings": ["in the same DFT with PbTiO₃ ending in PbO, TiO₂ at 1.9 Å, which ranks 1.07 J/m² behind: electron barrier 0.49 eV, hole barrier 2.36 eV, dipole +0.56 eV and work of separation 1.31 J/m²"], "bonding": "shortest distance across 2.40 Å (La–O, the film's atom first); contacts within 1.17 times their covalent radii and 0.7 Å of both atoms' shortest: La–O 18.6 per nm² at 2.40–2.84 Å, Cd–Ti 4.7 per nm² at 3.05–3.26 Å", "structure": {"cell_A": [[3.895, 0.0, 0.0], [0.0, 16.532, 0.0], [0.0, 0.0, 44.8]], "symbols": "Pb O Ti O O Pb O Ti O O Pb O Ti O O Pb O Ti O O Pb O Ti O O Pb O Ti O O Pb O Ti O O Pb O Ti O O Pb O Ti O O Pb O Ti O O Pb O Ti O O Pb O Ti O O Pb O Ti O O Pb O Ti O O Pb O Ti O O Pb O Ti O O Pb O Ti O O Pb O Ti O O Pb O Ti O O Pb O Ti O O La Cd La Cd La Cd La Cd La Cd La Cd La Cd La Cd La Cd La Cd La Cd La Cd La Cd La Cd La Cd", "substrate_atoms": 100, "positions_from_the_learned_potential_A": [[0.01, 16.36, 6.83], [1.95, 2.58, 6.82], [1.95, 2.21, 8.66], [1.94, 0.44, 8.68], [3.89, 2.58, 8.7], [0.01, 16.52, 10.69], [1.94, 2.56, 10.67], [1.95, 2.23, 12.6], [1.95, 0.44, 12.6], [0.0, 2.54, 12.6], [0.0, 0.02, 14.55], [1.95, 2.54, 14.55], [1.95, 2.23, 16.5], [1.95, 0.44, 16.5], [0.0, 2.54, 16.5], [0.0, 0.02, 18.45], [1.95, 2.54, 18.45], [1.95, 2.24, 20.35], [1.95, 0.44, 20.42], [0.0, 2.54, 20.42], [0.0, 0.07, 22.24], [1.95, 2.43, 22.36], [1.95, 2.53, 24.17], [1.95, 0.55, 24.67], [0.0, 2.46, 24.56], [0.01, 3.96, 6.83], [1.95, 6.71, 6.82], [1.95, 6.35, 8.66], [1.94, 4.57, 8.68], [3.89, 6.71, 8.7], [0.01, 4.12, 10.69], [1.94, 6.69, 10.67], [1.95, 6.36, 12.6], [1.95, 4.58, 12.6], [0.0, 6.68, 12.6], [0.0, 4.15, 14.55], [1.95, 6.68, 14.55], [1.95, 6.36, 16.5], [1.95, 4.58, 16.5], [0.0, 6.68, 16.5], [0.0, 4.15, 18.45], [1.95, 6.68, 18.45], [1.95, 6.4, 20.37], [1.95, 4.56, 20.47], [0.0, 6.66, 20.41], [0.0, 4.3, 22.16], [1.95, 6.72, 22.3], [1.95, 6.28, 24.23], [1.95, 4.47, 24.21], [0.0, 6.62, 24.26], [0.01, 8.09, 6.83], [1.95, 10.85, 6.82], [1.95, 10.48, 8.66], [1.94, 8.7, 8.68], [3.89, 10.84, 8.7], [0.01, 8.25, 10.69], [1.94, 10.82, 10.67], [1.95, 10.5, 12.6], [1.95, 8.71, 12.6], [0.0, 10.81, 12.6], [0.0, 8.28, 14.55], [1.95, 10.81, 14.55], [1.95, 10.5, 16.5], [1.95, 8.71, 16.5], [0.0, 10.81, 16.5], [0.0, 8.28, 18.45], [1.95, 10.81, 18.45], [1.95, 10.5, 20.38], [1.95, 8.71, 20.4], [0.0, 10.84, 20.44], [0.0, 8.28, 22.3], [1.95, 10.81, 22.38], [1.95, 10.54, 24.31], [1.95, 8.65, 24.51], [0.0, 10.66, 24.53], [0.01, 12.23, 6.83], [1.95, 14.98, 6.82], [1.95, 14.61, 8.66], [1.94, 12.84, 8.68], [3.89, 14.98, 8.7], [0.01, 12.38, 10.69], [1.94, 14.96, 10.67], [1.95, 14.63, 12.6], [1.95, 12.84, 12.6], [0.0, 14.94, 12.6], [0.0, 12.41, 14.55], [1.95, 14.94, 14.55], [1.95, 14.63, 16.5], [1.95, 12.84, 16.5], [0.0, 14.94, 16.5], [0.0, 12.41, 18.45], [1.95, 14.94, 18.45], [1.95, 14.67, 20.39], [1.95, 12.88, 20.49], [0.0, 14.97, 20.46], [0.0, 12.43, 22.24], [1.95, 15.03, 22.41], [1.95, 14.74, 24.33], [1.95, 12.84, 24.48], [0.0, 14.93, 24.57], [0.01, 1.52, 37.98], [1.96, 15.3, 37.81], [0.01, 15.3, 35.13], [1.96, 1.53, 35.33], [0.01, 1.53, 32.44], [1.96, 15.3, 32.44], [0.01, 15.48, 29.93], [1.96, 1.51, 29.01], [0.0, 0.53, 26.04], [1.95, 14.9, 27.54], [0.01, 12.54, 37.98], [1.96, 9.79, 37.81], [0.01, 9.79, 35.13], [1.96, 12.55, 35.33], [0.01, 12.55, 32.44], [1.96, 9.79, 32.44], [0.01, 9.93, 29.93], [1.97, 12.71, 29.56], [0.0, 12.7, 26.08], [1.96, 10.51, 27.54], [0.01, 7.03, 37.98], [1.96, 4.28, 37.81], [0.01, 4.28, 35.13], [1.96, 7.04, 35.33], [0.01, 7.04, 32.44], [1.96, 4.28, 32.44], [0.01, 4.18, 29.54], [1.97, 7.21, 29.56], [0.0, 8.31, 26.02], [1.94, 5.58, 27.17]], "relaxed_positions_A": [[0.01, 16.36, 6.83], [1.95, 2.58, 6.82], [1.95, 2.21, 8.66], [1.94, 0.44, 8.68], [3.89, 2.58, 8.7], [0.01, 16.52, 10.69], [1.94, 2.56, 10.67], [1.95, 2.23, 12.6], [1.95, 0.44, 12.6], [0.0, 2.54, 12.6], [0.0, 0.02, 14.55], [1.95, 2.54, 14.55], [1.95, 2.23, 16.5], [1.95, 0.44, 16.5], [0.0, 2.54, 16.5], [0.0, 0.02, 18.45], [1.95, 2.54, 18.45], [1.95, 2.25, 20.36], [1.95, 0.44, 20.43], [0.0, 2.56, 20.44], [0.0, 0.09, 22.22], [1.95, 2.44, 22.39], [1.95, 2.48, 24.21], [1.95, 0.53, 24.65], [0.0, 2.42, 24.54], [0.01, 3.96, 6.83], [1.95, 6.71, 6.82], [1.95, 6.35, 8.66], [1.94, 4.57, 8.68], [3.89, 6.71, 8.7], [0.01, 4.12, 10.69], [1.94, 6.69, 10.67], [1.95, 6.36, 12.6], [1.95, 4.58, 12.6], [0.0, 6.68, 12.6], [0.0, 4.15, 14.55], [1.95, 6.68, 14.55], [1.95, 6.36, 16.5], [1.95, 4.58, 16.5], [0.0, 6.68, 16.5], [0.0, 4.15, 18.45], [1.95, 6.68, 18.45], [1.95, 6.41, 20.38], [1.95, 4.57, 20.5], [0.0, 6.67, 20.44], [0.0, 4.26, 22.2], [1.95, 6.73, 22.36], [1.95, 6.24, 24.26], [1.95, 4.44, 24.24], [0.0, 6.63, 24.35], [0.01, 8.09, 6.83], [1.95, 10.85, 6.82], [1.95, 10.48, 8.66], [1.94, 8.7, 8.68], [3.89, 10.84, 8.7], [0.01, 8.25, 10.69], [1.94, 10.82, 10.67], [1.95, 10.5, 12.6], [1.95, 8.71, 12.6], [0.0, 10.81, 12.6], [0.0, 8.28, 14.55], [1.95, 10.81, 14.55], [1.95, 10.5, 16.5], [1.95, 8.71, 16.5], [0.0, 10.81, 16.5], [0.0, 8.28, 18.45], [1.95, 10.81, 18.45], [1.95, 10.5, 20.4], [1.95, 8.7, 20.42], [0.0, 10.84, 20.44], [0.0, 8.26, 22.3], [1.95, 10.82, 22.4], [1.95, 10.54, 24.32], [1.95, 8.68, 24.59], [0.0, 10.69, 24.53], [0.01, 12.23, 6.83], [1.95, 14.98, 6.82], [1.95, 14.61, 8.66], [1.94, 12.84, 8.68], [3.89, 14.98, 8.7], [0.01, 12.38, 10.69], [1.94, 14.96, 10.67], [1.95, 14.63, 12.6], [1.95, 12.84, 12.6], [0.0, 14.94, 12.6], [0.0, 12.41, 14.55], [1.95, 14.94, 14.55], [1.95, 14.63, 16.5], [1.95, 12.84, 16.5], [0.0, 14.94, 16.5], [0.0, 12.41, 18.45], [1.95, 14.94, 18.45], [1.95, 14.68, 20.4], [1.95, 12.87, 20.49], [0.0, 14.98, 20.45], [0.0, 12.43, 22.2], [1.95, 15.04, 22.41], [1.95, 14.76, 24.33], [1.95, 12.87, 24.49], [0.0, 14.96, 24.57], [0.0, 1.44, 38.16], [1.95, 15.22, 37.98], [0.0, 15.22, 35.3], [1.95, 1.45, 35.5], [0.0, 1.45, 32.62], [1.95, 15.22, 32.62], [0.0, 15.54, 29.99], [1.95, 1.49, 28.9], [0.0, 0.49, 26.06], [1.95, 14.87, 27.59], [0.0, 12.47, 38.16], [1.95, 9.71, 37.98], [0.0, 9.71, 35.3], [1.95, 12.47, 35.5], [0.0, 12.47, 32.62], [1.95, 9.71, 32.62], [0.0, 9.85, 29.96], [1.95, 12.71, 29.59], [0.0, 12.73, 26.04], [1.95, 10.59, 27.56], [0.0, 6.95, 38.16], [1.95, 4.2, 37.98], [0.0, 4.2, 35.3], [1.95, 6.96, 35.5], [0.0, 6.96, 32.62], [1.95, 4.2, 32.62], [0.0, 4.14, 29.63], [1.95, 7.1, 29.67], [0.0, 8.31, 26.09], [1.95, 5.6, 27.24]], "largest_force_eV_per_A": 0.034}, "notes_on_the_results": {"warnings": ["The Fermi level has reached r²SCAN's own conduction band, whose carriers hold it back, so the barriers are less sure. The edges are read just behind the relaxed atoms.", "The interface has rearranged, moving an atom of La in LaCd by 1.7 Å. The work includes that, and another search could end elsewhere."]}, "run_times": ["structure search with the learned potential PET-MAD and D3 (130 atoms): 339 s on 16 vCPUs (AMD EPYC).", "r²SCAN+rVV10 potentials and edges of a bulk crystal in our DFT code (5 atoms): 4 s on 16 vCPUs (AMD EPYC).", "HSE06 band edges of a bulk crystal in our DFT code (5 atoms): 10 s on 16 vCPUs (AMD EPYC).", "r²SCAN+rVV10 relaxation of a slab in our DFT code, 5 runs (30 to 130 atoms): 110 to 796 s each on 16 vCPUs (AMD EPYC, Intel Xeon).", "r²SCAN+rVV10 single point of a slab in our DFT code, 5 runs (30 to 130 atoms): 27 to 413 s each on 16 vCPUs (AMD EPYC)."]}